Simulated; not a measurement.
{"series": "Reactions of HfH3Cl in the gas: exchange at Hf–Cl", "what_changes": "the other molecule", "about": "These values are gathered from the members' own records, and the series may have further members that aren't given here. A pair of members is compared in the methods that have both. The methods disagree on it if two put it in opposite orders, each by more than any stated margin, and it's otherwise too close to tell if one is within that margin. Signs are counted likewise. A percentage is null where the mean size is within the margin. Agreement between methods doesn't show that they're right.", "quantities": [{"quantity": "the reaction's enthalpy at 298 K, in kJ/mol", "methods_and_checks": ["Single points in def2-TZVPD in PySCF, on ωB97X-D3(BJ) structures (or in a few cases ωB97X-V's) that the learned potential OrbMol-v2 proposed, with harmonic thermal terms. Each is one reaction of free molecules in the gas, which was listed by rule, and the pair may react faster in another way. Against measurements on small molecules, ωB97M-V missed three of our five marks. Its reaction enthalpies are off by 7 kJ/mol on average (8%) in 27 cases with no transition metal, which passed, and by 20 (24%) in 14 with one, which missed. Its 16 rates of abstraction are off threefold on average, which passed. Its 12 other rates are off twentyfold, and their changes between like cases by 106%, which missed. The worst are its only two of transition metals: Ti(NMe2)4 with NH3 is ten million times too slow, for no known reason, and Fe(CO)4 with H2, which changes spin, 20,000 times too fast. Its 20 activation energies are off by 7 kJ/mol (42%), which missed. In that order CCSD(T), which lacks that Ti case, is off by 6%, 16%, elevenfold, eightfold and 21%. Four more cases have no calculated rate. Nearly all the rates are of silanes and germanes, and none is of Mo, W, Ru, Rh or Ir, nor of an exchange between centres, a silylation, an addition to an oxo or a transfer of O."], "members": [{"member": "HfH3Cl + AlH3 → HfH4 + AlH2Cl", "note": "Its own record has doubts.", "ωB97M-V": 59.3, "PW6B95-D3(BJ)": 62.2, "PBE0-D3(BJ)": 61.5, "r²SCAN-D4": 62.8}, {"member": "HfH3Cl + BH3 → HfH4 + BH2Cl", "note": "Its own record has doubts.", "ωB97M-V": 123.6, "PW6B95-D3(BJ)": 123.9, "PBE0-D3(BJ)": 121.8, "r²SCAN-D4": 126.8}, {"member": "HfH3Cl + H2 → HfH4 + HCl", "ωB97M-V": 210.1, "PW6B95-D3(BJ)": 215.5, "PBE0-D3(BJ)": 211.1, "r²SCAN-D4": 221.9}, {"member": "HfH3Cl + SiH4 → HfH4 + SiH3Cl", "ωB97M-V": 135.6, "PW6B95-D3(BJ)": 139.5, "PBE0-D3(BJ)": 137.9, "r²SCAN-D4": 142.9}], "agreement": {"margin": 4.0, "all methods": {"on_each_member's_sign": {"agree": 4, "disagree": 0}, "on_each_pair's_order": {"agree": 6, "disagree": 0}}, "PW6B95-D3(BJ) against ωB97M-V": {"on_each_member's_sign": {"agree": 4, "disagree": 0}, "on_each_pair's_order": {"agree": 6, "disagree": 0}, "mean_difference": 3.13, "mean_absolute_difference_as_percent_of_the_mean_size": 2.4, "mean_absolute_difference_in_changes_between_members_as_percent_of_their_mean_size": 3.5}, "PBE0-D3(BJ) against ωB97M-V": {"on_each_member's_sign": {"agree": 4, "disagree": 0}, "on_each_pair's_order": {"agree": 6, "disagree": 0}, "mean_difference": 0.925, "mean_absolute_difference_as_percent_of_the_mean_size": 1.4, "mean_absolute_difference_in_changes_between_members_as_percent_of_their_mean_size": 2.9}, "r²SCAN-D4 against ωB97M-V": {"on_each_member's_sign": {"agree": 4, "disagree": 0}, "on_each_pair's_order": {"agree": 6, "disagree": 0}, "mean_difference": 6.45, "mean_absolute_difference_as_percent_of_the_mean_size": 4.9, "mean_absolute_difference_in_changes_between_members_as_percent_of_their_mean_size": 6.4}}}]}